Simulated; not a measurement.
{"property": "local vibrational modes of a defect", "host": "silicon", "formula": "Si", "defect": "C on a site of Si paired with an interstitial F", "symbol": "C_Si–F_i", "charge": "+1", "space_group_of_the_host": "Fd-3m", "series": ["Local modes of C on a site of Si paired with another defect, in silicon", "Local modes of C_Si–F_i in silicon, by charge", "Local modes of C_Si–F_i(+1) across hosts"], "method": "Every value is calculated by DFT, and not measured, in the plane-wave PAW program VASP 6.6.1, and is in the meta-GGA r²SCAN unless it's under another method's name. The cell has 216 sites, on the lattice of r²SCAN in our DFT code, with one mean-value k-point, a cutoff of 500 eV and the PAW files C_GW_new, F_GW_new and Si. Its charge has a uniform background, and its forces no correction for that. Each run began with a rough one in PBEsol, from neutral atoms, whose mismatch in charge can set off a BRMIX warning there. The form and spin that it starts from were the lowest at this charge in HSE06, in a search of many sites, shapes and spins in our DFT code, on an earlier build, in which this charge is stable for some Fermi levels. That leaves out states whose carrier spreads into the host's bands. Such a search misses a lower form in about 4% of cases. r²SCAN relaxed that start, and moved each light atom (F#1 and C#2) by ±0.02 Å along three axes. The other force constants began as the perfect supercell's in r²SCAN, with guessed springs for new bonds. Those that a local mode needs were then calculated, by further moves along it, until at least 95% of it lay along calculated moves. That analysis is by our own code. To compare methods, r²SCAN, the screened hybrid HSE06 and the GGAs PBEsol and RPBE were each set to relax the defect in a cell of 64 sites with one k-point, and to move it there along the highest of those modes, up to three (only the highest of a degenerate set), allowing for a small change in their shape. All keep that one lattice. Each method's own would change its values. There is no dispersion term, spin–orbit coupling, temperature or zero-point expansion of the lattice.", "lab_check": "For modes of heavier atoms, r²SCAN passed a check against 45 measured lines in semiconductors, with none in an oxide. It found no mode for one. Its harmonic values of the rest were 2.0% off on average and 9% at worst, and its changes between defects in one host were 8% off, with the right sign in 269 of the 270 that were over 3%. HSE06 was about 2% off, and PBEsol and RPBE 3 to 4% too low. Over both H and heavier atoms, 45 isotope shifts were 4.6% off. Most of the measured lines were read in abstracts, reviews and tables, and no mode in a gap of the host's bands was among them.", "known_error": "In four defects in silicon, a 2×2×2 k-mesh changed the local modes in this cell by at most 1.3%. But it changed the two of H beside Pt by 6% and 25%, and H beside Ag didn't converge on it, so a defect with a deep level and a soft bond can be much further off. Harder PAW files at 950 eV changed 115 defects' modes by 0.5% on average and 7% at most. Moving every atom changed three defects' by at most 0.2%. A mode near a band's edge can count as local in one cell and not in another, and one can be missed if it's weakly localised, above all in a gap, or if it lies mostly on a displaced neighbour. Under 1,000 cm⁻¹ HSE06's values, which come from its forces, are now and then rough. ", "definitions": "A local mode here lies outside the perfect crystal's phonon bands (over 1% above their top, or in a gap and 2.5% clear of them), and has at least 30% of its kinetic energy on the light atoms and their neighbours. The defect's other atoms may have modes of their own, which are given apart, and only where they were calculated and lie over 2% above the bands. The point group is that of the atoms within about 3 Å of the defect, to 0.05 Å. Modes that it makes degenerate are given as one, at their mean, since the cell's shape and its k-points can split them, and can lower the point group too. Wavenumbers are harmonic unless they're called anharmonic, and are for each element's commonest isotope. Whether a mode shows in infrared absorption or Raman scattering isn't calculated. A light atom's force constants and own wavenumbers are with every other atom held, along its three principal axes, and aren't lines of a spectrum. Its quartiles are those of the wavenumbers among which its kinetic energy along that axis is shared once all atoms move. Inside the host's bands these are rough, since they rest mostly on the perfect crystal's force constants, and are no sharp lines. A small v is a vacancy.", "structure_in_r²SCAN": {"shape": "One F lies between the sites, with 2 Si at 1.73 to 1.80 Å. One C lies on a 4-fold site of Si, with 4 Si at 1.93 to 2.04 Å. Those two atoms are 2.74 Å apart. Of the host's other atoms, these have drawn apart: Si–Si from 2.36 to 3.49 Å.", "point_group": "C1, but within 0.15 Å of Cs", "atoms_Å": {"F#1": "0.000 0.000 0.000", "C#2": "-1.954 -0.263 1.903", "Si#3": "-0.977 1.085 0.930", "Si#4": "1.163 -0.649 -1.208", "Si#5": "-3.117 0.872 3.069", "Si#6": "-3.046 -1.459 0.663", "Si#7": "-0.713 -1.460 2.994"}, "largest_force_left_eV/Å": 0.006}, "electrons_in_r²SCAN": {"net_spin_μB": 0, "least_gap_within_one_spin_at_the_k_point_eV": 1.03, "energies_of_other_net_spins_above_it_unrelaxed_with_64_sites_and_one_k_point_eV": {"2 μB": 1.21}}, "top_of_the_host's_phonon_bands_in_r²SCAN": "519 cm⁻¹, from the force constants of a perfect cell of 216 sites.", "local_modes": [{"r²SCAN_wavenumber_cm⁻¹": 675, "degeneracy": 1, "lies": "30% above the host's phonon bands", "motion": "It mainly stretches Si#3–C#2.", "shares_of_its_kinetic_energy": {"C#2": 0.8, "Si#3": 0.14}, "moves_for_a_longest_of_1": {"F#1": "0.07 -0.03 -0.07", "C#2": "-0.57 -0.60 0.57", "Si#3": "0.13 0.19 -0.13", "Si#5": "0.06 0.03 -0.06", "Si#6": "0.05 0.05 -0.03", "Si#7": "0.03 0.05 -0.04"}, "changes_of_bonds_with_those_moves": {"F#1–Si#4": -0.13, "C#2–Si#3": 1.26, "C#2–Si#5": -0.38, "C#2–Si#7": -0.34, "C#2–Si#6": -0.35}, "direction_of_C#2's_move": "1° from a ⟨111⟩ direction", "isotopes_in_r²SCAN": [{"change": "¹³C in place of ¹²C at C#2", "wavenumber_cm⁻¹": 653, "shift_cm⁻¹": -21.1}, {"change": "³⁰Si in place of ²⁸Si at Si#3", "wavenumber_cm⁻¹": 672, "shift_cm⁻¹": -3.0}], "by_method_with_64_sites_and_one_k_point_cm⁻¹": {"r²SCAN": 657, "HSE06": 668, "PBEsol": 641, "RPBE": 644}, "methods'_range_as_%_of_their_mean": 4.0}, {"r²SCAN_wavenumber_cm⁻¹": 618, "degeneracy": 1, "lies": "19% above the host's phonon bands", "shares_of_its_kinetic_energy": {"C#2": 0.73, "F#1": 0.1, "Si#5": 0.09, "Si#3": 0.03}, "moves_for_a_longest_of_1": {"F#1": "-0.19 0.11 0.19", "C#2": "0.43 -0.80 -0.42", "Si#3": "0.06 0.09 -0.06", "Si#4": "0.04 -0.02 -0.04", "Si#5": "-0.13 0.14 0.13", "Si#6": "-0.03 0.08 0.04", "Si#7": "-0.04 0.08 0.03"}, "changes_of_bonds_with_those_moves": {"F#1–Si#3": -0.29, "F#1–Si#4": 0.34, "C#2–Si#3": 0.25, "C#2–Si#5": 1.18, "C#2–Si#7": -0.57, "C#2–Si#6": -0.55}, "direction_of_C#2's_move": "18° from a ⟨111⟩ direction", "isotopes_in_r²SCAN": [{"change": "¹³C in place of ¹²C at C#2", "wavenumber_cm⁻¹": 601, "shift_cm⁻¹": -16.8}, {"change": "³⁰Si in place of ²⁸Si at Si#5", "wavenumber_cm⁻¹": 616, "shift_cm⁻¹": -1.9}], "by_method_with_64_sites_and_one_k_point_cm⁻¹": {"r²SCAN": 617, "HSE06": 635, "PBEsol": 618, "RPBE": 617}, "methods'_range_as_%_of_their_mean": 2.9}, {"r²SCAN_wavenumber_cm⁻¹": 574, "degeneracy": 1, "lies": "11% above the host's phonon bands", "motion": "It mainly stretches Si#3–F#1.", "shares_of_its_kinetic_energy": {"F#1": 0.63, "Si#3": 0.23, "C#2": 0.06}, "moves_for_a_longest_of_1": {"F#1": "0.56 -0.62 -0.55", "C#2": "0.25 -0.22 -0.22", "Si#3": "-0.27 0.33 0.25", "Si#4": "-0.04 -0.01 0.04", "Si#5": "-0.07 0.03 0.06", "Si#6": "-0.03 0.04 0.04", "Si#7": "-0.05 0.04 0.02"}, "changes_of_bonds_with_those_moves": {"F#1–Si#3": 1.5, "F#1–Si#4": -1.0, "C#2–Si#3": -0.11, "C#2–Si#5": 0.5, "C#2–Si#7": -0.21, "C#2–Si#6": -0.16}, "direction_of_F#1's_move": "3° from a ⟨111⟩ direction", "isotopes_in_r²SCAN": [{"change": "¹³C in place of ¹²C at C#2", "wavenumber_cm⁻¹": 572, "shift_cm⁻¹": -2.2}, {"change": "³⁰Si in place of ²⁸Si at Si#3", "wavenumber_cm⁻¹": 570, "shift_cm⁻¹": -4.3}], "by_method_with_64_sites_and_one_k_point_cm⁻¹": {"r²SCAN": 581, "HSE06": 580, "PBEsol": 548, "RPBE": 541}, "methods'_range_as_%_of_their_mean": 7.1}, {"r²SCAN_wavenumber_cm⁻¹": 572, "degeneracy": 1, "lies": "10% above the host's phonon bands", "shares_of_its_kinetic_energy": {"C#2": 0.74, "Si#6": 0.06, "Si#7": 0.06, "Si#3": 0.05, "Si#5": 0.03}, "moves_for_a_longest_of_1": {"C#2": "0.70 0.01 0.71", "Si#3": "-0.12 0.00 -0.13", "Si#5": "-0.09 0.00 -0.10", "Si#6": "-0.13 -0.02 -0.13", "Si#7": "-0.12 0.02 -0.13"}, "changes_of_bonds_with_those_moves": {"C#2–Si#7": -0.96, "C#2–Si#6": 0.97}, "direction_of_C#2's_move": "1° from a ⟨110⟩ direction", "isotopes_in_r²SCAN": [{"change": "¹³C in place of ¹²C at C#2", "wavenumber_cm⁻¹": 556, "shift_cm⁻¹": -16.2}]}], "light_atoms_in_r²SCAN": [{"atom": "F#1", "neighbours_Å": {"Si#3": 1.731, "Si#4": 1.798}, "angle_between_them_°": 162, "principal_axes": [{"axis": "-0.59 0.56 0.58", "force_constant_eV/Å²": 19.2, "own_wavenumber_cm⁻¹": 524, "quartiles_cm⁻¹": [470, 570, 570]}, {"axis": "-0.30 -0.82 0.49", "force_constant_eV/Å²": 2.32, "own_wavenumber_cm⁻¹": 182, "quartiles_cm⁻¹": [100, 130, 190]}, {"axis": "0.75 0.11 0.65", "force_constant_eV/Å²": 1.43, "own_wavenumber_cm⁻¹": 143, "quartiles_cm⁻¹": [80, 80, 170]}]}, {"atom": "C#2", "neighbours_Å": {"Si#3": 1.928, "Si#5": 2.0, "Si#7": 2.04, "Si#6": 2.04}, "principal_axes": [{"axis": "-0.60 -0.53 0.60", "force_constant_eV/Å²": 17.0, "own_wavenumber_cm⁻¹": 621, "quartiles_cm⁻¹": [670, 670, 670]}, {"axis": "-0.38 0.85 0.36", "force_constant_eV/Å²": 14.1, "own_wavenumber_cm⁻¹": 565, "quartiles_cm⁻¹": [570, 620, 620]}, {"axis": "-0.70 -0.01 -0.71", "force_constant_eV/Å²": 12.2, "own_wavenumber_cm⁻¹": 525, "quartiles_cm⁻¹": [510, 570, 570]}]}], "bonds_by_method_with_64_sites_and_one_k_point_Å": {"mean from F#1 to Si#3 and Si#4": {"r²SCAN": 1.761, "HSE06": 1.76, "PBEsol": 1.78, "RPBE": 1.789}, "mean from C#2 to Si#3 and Si#5": {"r²SCAN": 1.969, "HSE06": 1.967, "PBEsol": 1.966, "RPBE": 1.974}}, "host_crystal": {"primitive_cell_Å": ["0.0000 2.7221 -2.7221", "-2.7221 -2.7221 0.0000", "0.0000 2.7221 2.7221"], "supercell_matrices": {"216 sites": [[-3, -6, -3], [-3, 0, 3], [-3, 0, -3]], "64 sites": [[-2, -4, -2], [-2, 0, 2], [-2, 0, -2]]}}, "run_times": ["r²SCAN relaxation, force constants and local modes, in VASP, in the main cell (217 atoms): 3,917 s on 32 vCPUs (Intel Xeon).", "r²SCAN relaxation and displacements, in VASP, in the small cell (65 atoms): 607 s on 16 vCPUs (AMD EPYC).", "HSE06 relaxation and displacements, in VASP, in the small cell (65 atoms): 1,062 s on 16 vCPUs (AMD EPYC).", "PBEsol relaxation and displacements, in VASP, in the small cell (65 atoms): 198 s on 16 vCPUs (AMD EPYC).", "RPBE relaxation and displacements, in VASP, in the small cell (65 atoms): 165 s on 16 vCPUs (AMD EPYC).", "r²SCAN single point at another spin, in VASP, in the small cell (65 atoms): 51 s on 16 vCPUs (AMD EPYC)."]}